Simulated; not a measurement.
{"formula": "FrCrP2S7", "space_group": "C2", "property": "effective masses", "method": {"name": "r²SCAN+rVV10 without spin–orbit coupling or phonons, as the bare bands' conductivity masses, averaged over each edge's carriers at 300 K", "program": "The DFT code and BoltzTraP2 26.3.1"}, "notes": ["A carrier's mass is the harmonic mean over directions.", "The distance to the next band is the least at one k-point, among the states within 0.1 eV of the edge.", "The moments are held in their order, which a real crystal may have lost at 300 K. Another order, even of nearly the same energy, can halve or double a heavy mass.", "Values are capped at 50 mₑ. A heavier mass is only rough, and the interpolation's noise can make it far too light.", "The remaining notes are on the crystal's structure and ground state.", "Nearly all the compounds of Fr from which the hull is built are copies of like elements' compounds, so a missing competing phase is likelier than usual.", "Without a U, the gap in r²SCAN+rVV10 of a compound with moments on an open d shell can be several times too narrow.", "r²SCAN+rVV10 can choose the wrong magnetic order, or give one to a crystal that really has none."], "caution": "Some of these results are doubtful; see the notes after them.", "structure": {"cell": {"a": 8.615, "b": 9.529, "c": 6.861, "beta": 97.36}, "sites": [["Fr", "2a", 0, 0, 0], ["Cr", "2b", 0, 0.4118, 0.5], ["P", "4c", 0.1998, 0.7617, 0.5735], ["S", "2b", 0, 0.8948, 0.5], ["S", "4c", 0.1374, 0.588, 0.7118], ["S", "4c", 0.1593, 0.3841, 0.2377], ["S", "4c", 0.1832, 0.2402, 0.6619]], "relaxed_in": "r²SCAN+rVV10", "starting_structure": "a guess, made by putting other elements into another crystal's structure, with its cell estimated from like compounds, by learned potentials and a fit to DFT's volumes"}, "values": {"electron_mass_mₑ": 5.8, "electron_masses_by_direction_mₑ": {"along b": 2.3, "at 9° from the normal to the bc plane": 16, "at 9° from c": "over 50"}, "electron_density_of_states_mass_mₑ": 7.5, "effective_density_of_conduction_states_at_300_K_per_cm3": 5.1e+20, "distance_to_the_next_conduction_band_of_its_spin_eV": 0.01, "hole_mass_mₑ": 5.3, "hole_masses_by_direction_mₑ": {"at 15° from [101]": 3.6, "at 2° from [10−1]": 6.0, "along b": 8.3}, "hole_density_of_states_mass_mₑ": 5.7, "effective_density_of_valence_states_at_300_K_per_cm3": 3.4e+20, "distance_to_the_next_valence_band_of_its_spin_eV": 0.07}, "ground_state": {"method": "r²SCAN+rVV10", "program": "dft", "energy_above_hull_meV_per_atom": 0, "magnetic_order": "antiferromagnetic"}, "notes_on_the_results": {"notes": ["Electrons: 2.29 mₑ along b, 15.9 at 9° from the normal to the bc plane and 71 at 9° from c, with a harmonic mean of 5.84. Their density-of-states mass, with all bands and valleys, is 7.47 mₑ. At the edge's own wavevector, the next band of its spin lies 0.10 eV higher. Among the states within 0.1 eV of the edge, that vertical distance falls to about 0.01 eV.", "The magnetic cell is twice as large as the crystal's primitive cell. That folds the bands, so the next band can be the same one, brought from another wavevector."], "on_the_method": {"known_error": "We have no test on magnets or on bands as narrow as its electrons' and holes', whose masses depend strongly on the functional, and whose real carriers often hop as small polarons."}}, "run_times": {"this_property": ["r²SCAN+rVV10 single point with band energies, 6 runs (22 atoms, 72 k-points, spin-polarised): from 52 s (bands at 1 k-point) to 8.7 min (bands at 320 k-points) on 16 vCPUs (Intel Xeon), summing to 34 min.", "BoltzTraP2, band interpolation and Boltzmann transport (22 atoms, 14 bands, 456 irreducible k-points): 4 s on 4 vCPUs (Intel Xeon).", "Together these used 9.1 vCPU-hours."]}}